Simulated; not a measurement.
{"reaction": "Si(OCH3)4 + O → Si(OCH2)(OCH3)3 + OH", "what": "Abstraction in the gas: O takes H from C.", "about": "One reaction of two uncharged molecules in the gas. The first is a precursor for atomic layer or chemical vapour deposition, a fragment of one or the product of its earlier exchanges, and the other a co-reactant, etchant, by-product or radical that it may meet. Such reactions run where doses overlap, and are only analogues of those on a surface. The reaction was listed by rule, so the same pair may react faster in another way, and its molecules may never have been made. Each is taken as a monomer, though some, such as BH3 and many of Al's, dimerise. Formulas show which atoms are joined, and no multiple bonds.", "method": {"program": "PySCF 2.15.1, in Gaussian basis sets with density fitting. Elements beyond Kr have scalar-relativistic core potentials, and lighter ones no relativity.", "search": "The learned potential OrbMol-v2 searched each molecule's shapes, conformers and spins. It sought the path from random guesses with the bonds half made, and by drawing the free molecules together, and followed each saddle down on both sides. Isomers of one complex are taken to interconvert freely.", "structures": "The lowest few forms of each molecule and the lowest path's saddles were relaxed in ωB97X-D3(BJ), in def2-TZVP with def2-SVP on C and H. So were that path's intermediates, and the reactants' complex and the deepest one where the potential binds them by over 34 kJ/mol, in one whole spin. That functional also gave the harmonic vibrations (by finite differences), the dipoles, the Mayer bond orders and the Hirshfeld charges, whose free atoms are spherical, spin-restricted Hartree–Fock ones.", "energies": "Single points on those structures in def2-TZVPD, with no counterpoise correction. ωB97M-V is the main method, and each molecule has the spin that is lowest in it. Open shells are unrestricted, and so is a singlet saddle, pair's complex or molecule with a partly filled d shell, where ωB97X-D3(BJ) finds that lower. Those states were tested for stability only in that functional, from which the others start. The d⁰ molecules of Cr, Ru and Os were tested too, unless a doubt says otherwise, but are taken as open shells only where all four functionals prefer that by 8 kJ/mol or more, since exact exchange favours it. Other singlet molecules are restricted and untested. r²SCAN has no exact exchange, and usually puts barriers too low. Spin–orbit coupling is left out, but for the levels of free O, OH and halogen atoms, which are from separate first-order PBE0 runs in our DFT code.", "thermal_terms": "Ideal gases at 1 bar, of rigid rotors with unscaled harmonic vibrations, each in one conformer. The entropy of modes under about 100 cm⁻¹ is damped by Grimme's formula. All the methods share these terms.", "rates": "Transition-state theory from the free reactants over each saddle, with Eckart's tunnelling. That is in series with their meeting, as hard spheres 5 Å across, and with the products' parting, by detailed balance with such a meeting (or for a single product, with its falling apart at kT/h). They're forward rates, in the limit of high pressure, with any complex in a steady state. An error of 10 kJ/mol changes one eightfold at 300 °C. The shared entropies' error can be tenfold too, and isn't in the spread."}, "known_errors": ["Against measurements on small molecules, ωB97M-V missed three of our five marks. Its reaction enthalpies are off by 7 kJ/mol on average (8%) in 27 cases with no transition metal, which passed, and by 20 (24%) in 14 with one, which missed. Its 16 rates of abstraction are off threefold on average, which passed. Its 12 other rates are off twentyfold, and their changes between like cases by 106%, which missed. The worst are its only two of transition metals: Ti(NMe2)4 with NH3 is ten million times too slow, for no known reason, and Fe(CO)4 with H2, which changes spin, 20,000 times too fast. Its 20 activation energies are off by 7 kJ/mol (42%), which missed. In that order CCSD(T), which lacks that Ti case, is off by 6%, 16%, elevenfold, eightfold and 21%. Four more cases have no calculated rate. Nearly all the rates are of silanes and germanes, and none is of Mo, W, Ru, Rh or Ir, nor of an exchange between centres, a silylation, an addition to an oxo or a transfer of O.", "In 47 random cases with a rate, most of them small, a separate search from other random starts gave one over ten times higher in 1 (2%), by 300,000 times, and over ten times lower in 2.", "DFT refines only the potential's lowest saddle for a stage, unless that fails. "], "molecules": {"Si(OCH3)4": {"spin": "singlet", "reacting_bonds": ["C–H 1.10 Å, order 0.97"], "charges_e": ["C -0.02"], "dipole_D": 0.01, "symmetry_number": 2}, "O": {"spin": "triplet", "dipole_D": 0.0, "symmetry_number": 1}, "Si(OCH2)(OCH3)3": {"spin": "doublet", "dipole_D": 0.92, "symmetry_number": 1}, "OH": {"spin": "doublet", "reacting_bonds": ["O–H 0.98 Å, order 0.99"], "charges_e": ["O -0.17"], "dipole_D": 1.75, "symmetry_number": 1}}, "reaction_enthalpy_at_298_K_kJ_mol": {"ωB97M-V": -25.6, "PW6B95-D3(BJ)": -25.7, "PBE0-D3(BJ)": -32.4, "r²SCAN-D4": -49.2, "range": "23.6 kJ/mol, 71% of their mean size", "signs": "agree"}, "of_which_zero_point_kJ_mol": -15.6, "reaction_entropy_at_298_K_J_mol_K": 38.3, "ωB97M-V_reaction_free_energy_at_1_bar_kJ_mol": {"100 °C": -40.2, "200 °C": -44.7, "300 °C": -49.4, "400 °C": -54.3}, "paths": [{"whole_spin": "triplet", "tries": 224, "path": "The lowest found. A lower one may exist.", "stages": [{"saddle_between": "the reactants' complex and the products' complex, by descents on the potential, whose saddle is like this one", "imaginary_mode_cm-1": "939i", "enthalpy_over_the_free_reactants_at_298_K_kJ_mol": {"ωB97M-V": 3.4, "PW6B95-D3(BJ)": -8.9, "PBE0-D3(BJ)": -16.4, "r²SCAN-D4": -38.0, "range": "41.4 kJ/mol, 248% of their mean size", "signs": "differ"}, "of_which_zero_point_kJ_mol": -12.7, "entropy_at_298_K_J_mol_K": -115.5, "parting": ["C–H 1.23 Å, order 0.69"], "forming": ["O–H 1.32 Å, order 0.38"], "charge_on_the_first_reactants_atoms_e": 0.13, "spin_on_them": 0.47, "structure_Å": "C 0.00 0.00 0.00; H -0.32 0.70 0.79; H 1.09 -0.18 -0.01; H -0.21 0.62 -1.04; O -0.70 -1.19 -0.02; Si -2.31 -1.29 0.30; O -3.24 -0.50 -0.77; C -3.34 -0.85 -2.14; H -2.44 -0.53 -2.69; H -4.22 -0.33 -2.56; H -3.48 -1.94 -2.26; O -2.52 -0.60 1.76; C -3.80 -0.31 2.29; H -4.36 0.37 1.64; H -3.67 0.16 3.28; H -4.39 -1.24 2.43; O -2.69 -2.87 0.25; C -1.97 -3.85 0.97; H -2.46 -4.83 0.81; H -0.93 -3.92 0.62; H -1.97 -3.63 2.05; O -0.45 1.23 -2.19"}], "lowest_complexes_found": [{"what": "the products' complex", "enthalpy_over_the_free_reactants_at_298_K_kJ_mol": {"ωB97M-V": -42.2, "PW6B95-D3(BJ)": -43.3, "PBE0-D3(BJ)": -49.7, "r²SCAN-D4": -68.8, "range": "26.6 kJ/mol, 52% of their mean size", "signs": "agree"}, "entropy_at_298_K_J_mol_K": -88.4, "parting": ["C–H 2.23 Å, order 0.10"], "forming": ["O–H 0.99 Å, order 0.94"], "charge_on_the_first_reactants_atoms_e": 0.19, "spin_on_them": 1.02}, {"what": "the reactants' complex", "enthalpy_over_the_free_reactants_at_298_K_kJ_mol": {"ωB97M-V": -8.4, "PW6B95-D3(BJ)": -9.9, "PBE0-D3(BJ)": -7.6, "r²SCAN-D4": -13.3, "range": "5.7 kJ/mol, 58% of their mean size", "signs": "agree"}, "entropy_at_298_K_J_mol_K": -92.9, "parting": ["C–H 1.10 Å, order 0.96"], "forming": ["O–H 2.86 Å, order 0.00"], "charge_on_the_first_reactants_atoms_e": -0.02, "spin_on_them": 0.05}]}], "rates": {"°C": [100, 200, 300, 400], "log10_rate_constant_cm3_per_molecule_and_s": {"ωB97M-V": [-12.7, -12.5, -12.3, -12.2], "PW6B95-D3(BJ)": [-11.2, -11.3, -11.3, -11.3], "PBE0-D3(BJ)": [-10.2, -10.5, -10.6, -10.7], "r²SCAN-D4": [-9.2, -9.2, -9.3, -9.4], "range": [3.5, 3.3, 3.0, 2.8]}, "ωB97M-V_log10_chance_per_collision": [-3.5, -3.3, -3.2, -3.0], "ωB97M-V_limited_at_300_°C_by": "a saddle", "ωB97M-V_tunnelling_factor_at_the_highest_saddle": [1.6, 1.4, 1.3, 1.2]}, "run_times": ["search over shapes, conformers and spins, with the learned potential OrbMol-v2, 3 runs (2 to 21 atoms): 9 to 131 s each on 4 vCPUs (AMD EPYC, Intel Xeon).", "ωB97X-D3(BJ) relaxations and vibrations, and single points in four functionals, in PySCF, 2 runs (20 to 21 atoms): 1,217 to 2,767 s each on 8 vCPUs (AMD EPYC).", "ωB97X-D3(BJ) relaxations and vibrations, and single points in four functionals, in PySCF, 2 runs (1 to 2 atoms): 5 to 7 s each on 4 vCPUs (AMD EPYC).", "search for a reaction's path, with the learned potential OrbMol-v2, 2 runs (22 atoms): 503 to 721 s each on 16 vCPUs (AMD EPYC, Intel Xeon).", "ωB97X-D3(BJ) saddle search and vibrations, and single points in four functionals, in PySCF (22 atoms): 2,558 s on 16 vCPUs (AMD EPYC).", "ωB97X-D3(BJ) relaxation of a complex, its vibrations, and single points in four functionals, in PySCF, 2 runs (22 atoms): 2,394 to 2,571 s each on 16 vCPUs (AMD EPYC, Intel Xeon)."]}